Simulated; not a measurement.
{"material": "Fm-3m ThN(111) on Fm-3m PbSe(100)", "family": "metals on semiconductors and insulators", "design": {"substrate": "PbSe", "film": "ThN", "fit": 1}, "method": "One abrupt interface between two stoichiometric slabs in vacuum, at 0 K, with the film strained to the substrate. Indices are on the axes of each space group's standard setting. Each crystal was relaxed beforehand in r²SCAN+rVV10 in VASP. The learned potential PET-MAD ranked its faces and endings, and with D3 chose the arrangement, and but for magnetic metals and some other magnets set the film's thinning and inner displacements and each slab's far face, which DFT holds as they are. r²SCAN+rVV10 in our DFT code (PAW, 480 eV, dipole correction) relaxed up to 6 Å on each side of the interface, and the same atoms of each slab alone, for up to three pairs of endings. The values are those of the pair with the highest work of separation less the cost of its two cuts, which is the potential's less what the bare slabs gain in DFT. Band edges are those of the unstrained bulk crystals in HSE06, plus any spin–orbit shift, lined up by the atoms' potentials in each slab's middle, and followed to the interface along any field there. The spin–orbit shifts of PbSe are HSE06's own, on that build. They're how far the whole zone's edges move, against the mean potential, when the coupling is turned on.", "check_against_measurements": {"summary": "The barriers were compared with published measurements on 249 pairs, whatever face was measured and with a pair's two barriers related by its measured gap, and were 0.45 eV off for electrons and 0.53 for holes (root mean square), with the largest misses on wide gaps. Their differences between two substrates under one metal beat predicting none, though for electrons only narrowly without the gaps of over 5 eV, but those between two metals on one substrate didn't: they were 0.44 eV off against 0.38, though 70% of those measured at 0.2 eV or more had the right sign. The works were compared with those of 62 pairs, mostly from liquid drops on ceramics or glass and then raised by 28% (the median by which the solid metals' calculated surface energies exceed their liquids' measured surface tensions), and were 0.76 J/m² too high on average, most of all on nitrides, SiC and diamond, and their differences were worse than predicting none (1.04 against 0.54 J/m²). The dipole is unchecked. Where two metals' barriers were calculated to differ by 0.65 eV or more, the measured difference was typically a third of that, so a ranking of metals is the calculation's, and may not hold in real contacts. The 25 electron barriers that were calculated at 0.6 eV or less, with 1.5 eV or more for holes, were 0.5 eV too low on average. About a fifth of the library was added after this comparison: most of its magnets, ordered alloys and semimetals, every crystal of over 24 atoms, and those with Pr, Nd or a noble gas. Eleven electron barriers with those metals, seven of them Cr's, were then 0.77 eV off, or 0.43 without Cr on BN, which was 2.2 eV too low. Three more were stopped unfinished.", "properties": {"electron barrier": {"bar": "missed, with an error in a change of substrate of 0.63 eV, against a bar of 0.40 and 1.31 for predicting no change", "least_change_taken_as_resolved": "0.65 eV"}, "hole barrier": {"bar": "missed, with an error in a change of substrate of 0.80 eV, against a bar of 0.40 and 1.71 for predicting no change", "least_change_taken_as_resolved": "0.8 eV"}}, "failed": {"a barrier's change between two metals on one substrate": "an error of 0.44 eV, against a bar of 0.40 and 0.38 for predicting no change", "work of separation": "an error in a change of 1.04 J/m², against a bar of 0.45 and 0.54 for predicting no change"}}, "known_limit": "Against measurements of liquid metals on crystals with a gap, this method's works of separation did worse than predicting no change. They are those of ideal, clean faces, and can be many times the measured ones, above all on diamond, SiC and nitrides. Our DFT code often warns that a k-mesh, which is shifted off Γ, lacks the crystal's symmetry. For 107 bulk crystals with that warning, the HSE06 gaps were within 0.1 eV of VASP's. Its effect on the slabs is untested.", "warnings": ["Nothing tests how far the two crystals would react in time, or whether this interface could be grown. Other faces, endings or oxygen contents can give very different values."], "caution": "Some of these results are doubtful; see the notes after them.", "substrate": {"formula": "PbSe", "space_group": "Fm-3m", "lattice_lengths_A": [6.145, 6.145, 6.145], "face": "(100)", "cells_in_the_ending": 1, "outer_planes_before_relaxing": "PbSe, PbSe at 3.1 Å", "on_the_relaxed_bare_face": "each element's outermost atom lies at a depth of 0.0 Å for Se and 0.1 Å for Pb", "hse06_gap_eV": 0.15, "r2scan_rvv10_gap_without_spin_orbit_coupling_eV": 0.57, "spin_orbit_coupling_included": true, "bare_ionisation_energy_eV": 4.52, "bare_electron_affinity_eV": 4.36}, "film": {"formula": "ThN", "space_group": "Fm-3m", "lattice_lengths_A": [5.16, 5.16, 5.16], "face": "(111)", "cells_in_the_ending": 1, "outer_planes_before_relaxing": "Th, N at 1.5 Å, Th at 3.0 Å", "on_the_relaxed_bare_face": "each element's outermost atom lies at a depth of 0.0 Å for Th and 1.4 Å for N", "note": "The lattice lengths are the unstrained crystal's, and the bare levels the strained film's.", "bare_work_function_eV": 3.72}, "fit": "5 cells of ThN(111) on 3 of PbSe(100), with [1-21] along [001], in 56.6 Å² and 88 atoms; the film is strained by +1.0% and −2.8% in the plane and +0.9% along its normal", "values": {"electron_barrier_eV": -0.02, "hole_barrier_eV": 0.18, "work_of_separation_J_per_m2": 2.13, "shortest_distance_across_A": 2.86, "interface_dipole_eV": -0.62}, "standard_errors": {}, "definitions": {"electron_barrier_eV": "The substrate's conduction edge less the Fermi level.", "hole_barrier_eV": "The Fermi level less the substrate's valence edge.", "work_of_separation_J_per_m2": "The energy to part the interface into two relaxed slabs, with the film still strained.", "shortest_distance_across_A": "The shortest distance between an atom of the substrate and one of the film.", "interface_dipole_eV": "How far joining raises the film's levels against the substrate's, from where a common vacuum level puts them."}, "search": ["the learned potential PET-MAD, with D3's dispersion, relaxed 32 placings of 2 pairs of endings, and has a work of separation of 2.11 J/m² for this one", "PbSe ends, before relaxing and in one cell of its face, in PbSe, PbSe at 3.1 Å", "ThN ends, before relaxing and in one cell of its face, in Th, N at 1.5 Å, Th at 3.0 Å"], "other_endings": null, "bonding": "shortest distance across 2.86 Å (Th–Se, the film's atom first); contacts within 1.17 times their covalent radii and 0.7 Å of both atoms' shortest: Th–Se 15.9 per nm² at 2.86–3.17 Å, Th–Pb 7.1 per nm² at 3.34–3.58 Å", "structure": {"cell_A": [[4.345, 4.345, 0.0], [-8.69, 4.345, 0.0], [0.0, 0.0, 48.0]], "symbols": "Pb Se Pb Se Pb Se Pb Se Pb Se Pb Se Pb Se Pb Se Pb Se Pb Se Pb Se Pb Se Pb Se Pb Se Pb Se Pb Se Pb Se Pb Se Pb Se Pb Se Pb Se Pb Se Pb Se Pb Se N Th N Th N Th N Th N Th N Th N Th N Th N Th N Th N Th N Th N Th N Th N Th N Th N Th N Th N Th N Th", "substrate_atoms": 48, "positions_from_the_learned_potential_A": [[-2.18, 6.52, 6.91], [-4.35, 4.34, 6.89], [-4.35, 4.34, 9.79], [-2.18, 6.51, 9.8], [-2.17, 6.52, 13.0], [-4.35, 4.35, 13.0], [-4.35, 4.35, 16.07], [-2.17, 6.52, 16.07], [-2.17, 6.52, 19.14], [-4.35, 4.35, 19.14], [-4.35, 4.35, 22.22], [-2.17, 6.52, 22.22], [-2.15, 6.49, 25.25], [-4.34, 4.32, 25.2], [-1.84, 7.33, 28.46], [-5.38, 5.81, 29.13], [2.17, 2.17, 6.91], [-4.35, 8.68, 6.89], [4.34, 4.34, 9.79], [2.17, 2.17, 9.8], [2.17, 2.17, 13.0], [0.0, 0.0, 13.0], [0.0, 0.0, 16.07], [2.17, 2.17, 16.07], [2.17, 2.17, 19.14], [0.0, 0.0, 19.14], [0.0, 0.0, 22.22], [2.17, 2.17, 22.22], [-6.46, 6.41, 25.18], [-4.33, 8.68, 25.19], [1.03, 2.97, 28.23], [-0.3, 0.55, 29.14], [-2.18, 2.17, 6.91], [-0.0, 4.34, 6.89], [-0.0, 4.34, 9.79], [-2.18, 2.17, 9.8], [-2.17, 2.17, 13.0], [0.0, 4.35, 13.0], [0.0, 4.35, 16.07], [-2.17, 2.17, 16.07], [-2.17, 2.17, 19.14], [0.0, 4.35, 19.14], [0.0, 4.35, 22.22], [-2.17, 2.17, 22.22], [-2.11, 2.12, 25.24], [0.02, 4.41, 25.2], [-3.13, 2.1, 28.36], [-1.62, 4.46, 29.01], [-4.19, 7.17, 41.11], [-3.58, 5.17, 40.31], [-2.18, 6.57, 38.44], [-4.19, 7.17, 37.17], [-3.6, 5.15, 35.71], [-2.16, 6.59, 34.17], [-4.16, 7.15, 32.66], [-3.55, 5.09, 31.19], [1.89, 5.43, 41.11], [2.5, 3.43, 40.31], [-0.44, 0.49, 38.44], [1.89, 5.43, 37.17], [2.49, 3.41, 35.7], [-0.41, 0.52, 34.17], [1.91, 5.48, 32.73], [2.5, 3.51, 31.27], [1.02, 1.95, 41.11], [-7.06, 4.3, 40.31], [-5.65, 5.7, 38.44], [1.02, 1.95, 37.17], [-7.07, 4.28, 35.71], [-5.62, 5.73, 34.16], [1.06, 2.0, 32.7], [-7.04, 4.32, 31.31], [-5.06, 3.69, 41.11], [-0.11, 6.04, 40.31], [-3.04, 3.1, 38.44], [-5.06, 3.69, 37.17], [-0.13, 6.01, 35.72], [-3.02, 3.11, 34.18], [-5.01, 3.69, 32.71], [-0.16, 5.99, 31.3], [-1.59, 4.56, 41.11], [-0.98, 2.56, 40.31], [0.43, 3.96, 38.44], [-1.58, 4.56, 37.17], [-0.99, 2.53, 35.71], [0.46, 3.98, 34.19], [-1.57, 4.56, 32.74], [-0.97, 2.57, 31.26]], "relaxed_positions_A": [[-2.18, 6.52, 6.91], [-4.35, 4.34, 6.89], [-4.35, 4.34, 9.79], [-2.18, 6.51, 9.8], [-2.17, 6.52, 13.0], [-4.35, 4.35, 13.0], [-4.35, 4.35, 16.07], [-2.17, 6.52, 16.07], [-2.17, 6.52, 19.14], [-4.35, 4.35, 19.14], [-4.35, 4.35, 22.22], [-2.17, 6.52, 22.22], [-2.11, 6.49, 25.24], [-4.3, 4.31, 25.24], [-1.79, 7.3, 28.45], [-5.44, 5.82, 29.11], [2.17, 2.17, 6.91], [-4.35, 8.68, 6.89], [4.34, 4.34, 9.79], [2.17, 2.17, 9.8], [2.17, 2.17, 13.0], [0.0, 0.0, 13.0], [0.0, 0.0, 16.07], [2.17, 2.17, 16.07], [2.17, 2.17, 19.14], [0.0, 0.0, 19.14], [0.0, 0.0, 22.22], [2.17, 2.17, 22.22], [-6.33, 6.4, 25.13], [-4.33, 8.66, 25.23], [0.94, 2.9, 28.07], [-0.33, 0.52, 29.09], [-2.18, 2.17, 6.91], [-0.0, 4.34, 6.89], [-0.0, 4.34, 9.79], [-2.18, 2.17, 9.8], [-2.17, 2.17, 13.0], [0.0, 4.35, 13.0], [0.0, 4.35, 16.07], [-2.17, 2.17, 16.07], [-2.17, 2.17, 19.14], [0.0, 4.35, 19.14], [0.0, 4.35, 22.22], [-2.17, 2.17, 22.22], [-2.04, 2.13, 25.19], [0.01, 4.38, 25.27], [-3.1, 1.99, 28.29], [-1.69, 4.43, 29.06], [-4.22, 7.2, 41.18], [-3.61, 5.2, 40.39], [-2.21, 6.61, 38.51], [-4.22, 7.2, 37.25], [-3.64, 5.19, 35.77], [-2.2, 6.63, 34.21], [-4.22, 7.16, 32.69], [-3.62, 5.15, 31.22], [1.86, 5.46, 41.18], [2.47, 3.46, 40.39], [-0.47, 0.52, 38.51], [1.86, 5.46, 37.25], [2.46, 3.44, 35.77], [-0.44, 0.55, 34.22], [1.89, 5.51, 32.73], [2.47, 3.52, 31.26], [0.99, 1.99, 41.18], [-7.09, 4.33, 40.39], [-5.68, 5.74, 38.51], [0.99, 1.99, 37.25], [-7.11, 4.31, 35.78], [-5.66, 5.77, 34.21], [1.01, 2.06, 32.72], [-7.12, 4.36, 31.32], [-5.09, 3.73, 41.18], [-0.14, 6.07, 40.39], [-3.08, 3.13, 38.51], [-5.09, 3.73, 37.25], [-0.17, 6.06, 35.79], [-3.05, 3.16, 34.22], [-5.04, 3.74, 32.71], [-0.19, 6.04, 31.32], [-1.62, 4.6, 41.18], [-1.01, 2.59, 40.39], [0.4, 4.0, 38.51], [-1.61, 4.59, 37.25], [-1.02, 2.57, 35.78], [0.43, 4.04, 34.22], [-1.62, 4.61, 32.75], [-1.0, 2.58, 31.28]], "largest_force_eV_per_A": 0.075}, "notes_on_the_results": {"warnings": ["Spin–orbit coupling may close or invert PbSe's gap, so its edges may be out by a few tenths of an eV.", "A negative barrier's size isn't reliable, since the edges were corrected after the charge had settled, and the k-mesh misses the band's extremum. It means that there is little or no barrier, and that the other is about the gap.", "The joined cell has rearranged, moving an atom of Se in PbSe by 4.4 Å, and another search could end elsewhere.", "The crystals have begun to react or mix, and the values include that. These atoms have lost at least half of their shortest bonds to their own crystal, and are bonded to the other: 1 Se of PbSe (from Pb to Th).", "The comparison with measurements had no search of the whole zone, and took every spin–orbit shift from r²SCAN, so it doesn't test how the edges of PbSe are found here."], "why_null": "Values of other_endings that aren't known to be sound are left out."}, "run_times": ["structure search with the learned potential PET-MAD and D3 (88 atoms): 123 s on 16 vCPUs (AMD EPYC).", "r²SCAN+rVV10 potentials and edges of a bulk crystal in our DFT code (2 atoms): 4 s on 16 vCPUs (AMD EPYC).", "HSE06 band edges of a bulk crystal in our DFT code (2 atoms): 6 s on 16 vCPUs (AMD EPYC).", "r²SCAN+rVV10 relaxation of a slab in our DFT code, 2 runs (48 to 88 atoms): 38 to 1,445 s each on 16 vCPUs (AMD EPYC, Intel Xeon).", "r²SCAN+rVV10 single point of a slab in our DFT code, 2 runs (48 to 88 atoms): 172 to 200 s each on 16 vCPUs (AMD EPYC, Intel Xeon).", "r²SCAN+rVV10 relaxation of a slab in our DFT code, 3 runs (40 to 88 atoms): 190 to 1,958 s each on 16 vCPUs (Intel Xeon).", "r²SCAN+rVV10 single point of a slab in our DFT code, 3 runs (40 to 88 atoms): 113 to 1,518 s each on 16 vCPUs (Intel Xeon).", "HSE06 band edges of PbSe, at listed points and over the zone, in our DFT code (2 atoms): 9 s on 16 vCPUs (Intel Xeon).", "HSE06 band edges of PbSe over the zone, without and with spin–orbit coupling, each started from r²SCAN, in our DFT code (2 atoms): 41 s on 16 vCPUs (Intel Xeon)."]}